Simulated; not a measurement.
{"formula": "K2Cu4Sc4S9", "space_group": "C2/m", "property": "band gap", "method": {"name": "HSE06, without phonons or spin–orbit coupling, but for the values that name the coupling", "program": "dft", "known_error": "In our tests on 80 compounds of Cu or Ag, HSE06 missed the measured gap by 0.35 eV on average, and was usually too narrow."}, "notes": ["Coordinates of k are in the reciprocal axes of the conventional cell."], "structure": {"cell": {"a": 13.378, "b": 3.791, "c": 15.227, "beta": 109.55}, "sites": [["K", "4i", 0.0313, 0, 0.7724], ["Cu", "4i", 0.2484, 0, 0.2302], ["Cu", "4i", 0.4317, 0, 0.5419], ["Sc", "4i", 0.2331, 0, 0.6046], ["Sc", "4i", 0.3463, 0, 0.9438], ["S", "2a", 0, 0, 0], ["S", "4i", 0.1445, 0, 0.4254], ["S", "4i", 0.2929, 0, 0.0975], ["S", "4i", 0.3502, 0, 0.7777], ["S", "4i", 0.3879, 0, 0.3742]], "relaxed_in": "r²SCAN", "starting_structure": "a guess, made by putting other elements into another crystal's structure, and relaxing or resizing it with learned potentials"}, "values": {"band_gap_eV": 1.62, "gap_type": "indirect", "valence_top_at": "Γ", "conduction_bottom_at": "zone-boundary point k = (1, 0, 0)", "least_direct_gap_eV": 1.8, "least_direct_gap_at": "Γ", "band_gap_with_spin_orbit_eV": 1.61}, "ground_state": {"method": "r²SCAN", "program": "dft", "energy_above_hull_meV_per_atom": 0, "band_gap_eV": 0.84, "magnetic_order": "none"}, "notes_on_the_results": {"notes": ["The gap with spin–orbit coupling is HSE06's, less the 0.01 eV that the coupling takes from the gap in r²SCAN on this structure."]}, "run_times": {"this_property": ["HSE06 single point with band energies (19 atoms, 54 k-points, bands at 3 k-points): 54 s on 32 vCPUs (AMD EPYC).", "r²SCAN+SOC single point with band energies (19 atoms, 54 k-points, with a search for the band edges over many further k-points): 15 s on 16 vCPUs (AMD EPYC).", "Together these used 33 vCPU-minutes.", "Of these, the runs added for a study of the band edges with spin–orbit coupling (methods run: r²SCAN+SOC) used 4.0 vCPU-minutes.", "A calculation may also rest on runs that weren't added for it."]}}